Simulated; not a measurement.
{"material": "F-43m ZnSe(110) on Fm-3m CaF₂(110)", "family": "junctions of semiconductors and insulators", "design": {"substrate": "CaF2", "film": "ZnSe", "fit": 1}, "method": "One abrupt interface between two stoichiometric slabs in vacuum, at 0 K, with the film strained to the substrate. Indices are on the axes of each space group's standard setting. Each crystal was relaxed beforehand in r²SCAN+rVV10 in VASP. The learned potential PET-MAD ranked its faces and endings, and with D3 chose the arrangement, and but for magnetic metals and some other magnets set the film's thinning and inner displacements and each slab's far face, which DFT holds as they are. r²SCAN+rVV10 in our DFT code (PAW, 480 eV, dipole correction) relaxed up to 6 Å on each side of the interface, and the same atoms of each slab alone, for up to three pairs of endings. The values are those of the pair with the highest work of separation less the cost of its two cuts, which is the potential's less what the bare slabs gain in DFT. Band edges are those of the unstrained bulk crystals in HSE06, plus any spin–orbit shift from r²SCAN in VASP, lined up by the atoms' potentials in each slab's middle, and followed to the interface along any field there.", "check_against_measurements": {"summary": "The valence offsets were compared with published measurements on 103 pairs, whatever face was measured, and the conduction offsets on 40, many of them derived from measured gaps. They were 0.91 and 0.93 eV off (root mean square). Half of the valence offsets were within 0.38 eV, but 19 missed by over 1 eV, and the worst by 3.9 eV. Sorted afterwards, those with a face that is said to be made neutral by a partly filled plane, or with a warning of a field, did no better than predicting no change, and those with a gap of over 6 eV were about 1.2 eV off. The work and the dipole are unchecked. About a fifth of the library was added after this comparison: most of its magnets, ordered alloys and semimetals, every crystal of over 24 atoms, and those with Pr, Nd or a noble gas.", "properties": {"valence offset": {"bar": "missed, with a mean error in a change of 0.92 eV, against a bar of 0.35 and 1.76 for predicting no change", "least_change_taken_as_resolved": "0.95 eV"}, "conduction offset": {"bar": "missed, with a mean error in a change of 0.70 eV, against a bar of 0.35 and 1.42 for predicting no change", "least_change_taken_as_resolved": "0.95 eV"}}}, "known_limit": "Our DFT code often warns that a k-mesh, which is shifted off Γ, lacks the crystal's symmetry. For 107 bulk crystals with that warning, the HSE06 gaps were within 0.1 eV of VASP's. Its effect on the slabs is untested.", "warnings": ["Nothing tests how far the two crystals would react in time, or whether this interface could be grown. Other faces, endings or oxygen contents can give very different values."], "substrate": {"formula": "CaF2", "space_group": "Fm-3m", "lattice_lengths_A": [5.427, 5.427, 5.427], "face": "(110)", "cells_in_the_ending": 1, "outer_planes_before_relaxing": "CaF₂, CaF₂ at 1.9 Å", "on_the_relaxed_bare_face": "each element's outermost atom lies at a depth of 0.0 Å for F and 0.2 Å for Ca", "hse06_gap_eV": 9.49, "r2scan_rvv10_gap_without_spin_orbit_coupling_eV": 7.94, "spin_orbit_coupling_included": false, "bare_ionisation_energy_eV": 8.77, "bare_electron_affinity_eV": -0.72}, "film": {"formula": "ZnSe", "space_group": "F-43m", "lattice_lengths_A": [5.645, 5.645, 5.645], "face": "(110)", "cells_in_the_ending": 1, "outer_planes_before_relaxing": "ZnSe, ZnSe at 2.0 Å", "on_the_relaxed_bare_face": "each element's outermost atom lies at a depth of 0.0 Å for Se and 0.7 Å for Zn", "note": "The lattice lengths are the unstrained crystal's, and the bare levels the strained film's.", "hse06_gap_eV": 2.34, "r2scan_rvv10_gap_without_spin_orbit_coupling_eV": 1.87, "spin_orbit_coupling_included": true, "bare_ionisation_energy_eV": 6.15, "bare_electron_affinity_eV": 3.81}, "fit": "1 cell of ZnSe(110) on 1 of CaF₂(110), with [1-10] along [1-10], in 20.8 Å² and 50 atoms; the film is strained by −3.9% and −3.9% in the plane and +3.1% along its normal", "values": {"valence_offset_eV": 4.75, "conduction_offset_eV": -2.41, "work_of_separation_J_per_m2": 0.63, "shortest_distance_across_A": 2.09, "interface_dipole_eV": 2.12, "alignment": "straddling (type I), with the lower conduction edge in ZnSe and the higher valence edge in ZnSe"}, "standard_errors": {}, "definitions": {"valence_offset_eV": "The film's valence edge less the substrate's.", "conduction_offset_eV": "The film's conduction edge less the substrate's.", "work_of_separation_J_per_m2": "The energy to part the interface into two relaxed slabs, with the film still strained.", "shortest_distance_across_A": "The shortest distance between an atom of the substrate and one of the film.", "interface_dipole_eV": "How far joining raises the film's levels against the substrate's, from where a common vacuum level puts them."}, "search": ["the learned potential PET-MAD, with D3's dispersion, relaxed 32 placings, and has a work of separation of 0.81 J/m² for this one", "CaF₂ ends, before relaxing and in one cell of its face, in CaF₂, CaF₂ at 1.9 Å", "ZnSe ends, before relaxing and in one cell of its face, in ZnSe, ZnSe at 2.0 Å"], "other_endings": [], "bonding": "shortest distance across 2.09 Å (Zn–F, the film's atom first); contacts within 1.17 times their covalent radii and 0.7 Å of both atoms' shortest: Zn–F 4.8 per nm² at 2.09 Å, Se–Ca 4.8 per nm² at 2.92 Å", "structure": {"cell_A": [[3.837, 0.0, 0.0], [0.0, 5.427, 0.0], [0.0, 0.0, 51.84]], "symbols": "Ca F F Ca F F Ca F F Ca F F Ca F F Ca F F Ca F F Ca F F Ca F F Ca F F Zn Se Zn Se Zn Se Zn Se Zn Se Zn Se Zn Se Zn Se Zn Se Zn Se", "substrate_atoms": 30, "positions_from_the_learned_potential_A": [[1.92, 2.71, 6.89], [0.0, 4.0, 6.72], [0.0, 1.43, 6.71], [0.0, 5.43, 8.57], [1.92, 1.35, 8.67], [1.92, 4.08, 8.67], [1.92, 2.71, 10.59], [0.0, 4.07, 10.55], [0.0, 1.35, 10.55], [0.0, 0.0, 12.48], [1.92, 1.36, 12.48], [1.92, 4.07, 12.48], [1.92, 2.71, 14.4], [0.0, 4.07, 14.4], [0.0, 1.36, 14.4], [0.0, 0.0, 16.32], [1.92, 1.36, 16.32], [1.92, 4.07, 16.32], [1.92, 2.71, 18.24], [0.0, 4.07, 18.24], [0.0, 1.36, 18.24], [0.0, 0.0, 20.13], [1.92, 1.35, 20.14], [1.92, 4.07, 20.23], [1.92, 2.66, 22.06], [3.84, 4.05, 22.3], [3.84, 1.35, 22.0], [0.0, 0.13, 24.03], [1.92, 1.31, 23.81], [1.92, 4.27, 24.75], [3.84, 0.26, 44.46], [1.92, 4.52, 45.13], [1.92, 3.41, 42.98], [0.0, 1.96, 42.82], [0.0, 0.65, 40.78], [1.92, 4.64, 40.84], [1.92, 3.38, 38.76], [0.0, 1.96, 38.76], [0.0, 0.67, 36.7], [1.92, 4.67, 36.7], [1.92, 3.38, 34.64], [0.0, 1.96, 34.64], [0.0, 0.67, 32.58], [1.92, 4.67, 32.58], [1.92, 3.4, 30.5], [0.0, 1.97, 30.56], [0.0, 0.7, 28.49], [1.92, 4.68, 28.46], [1.92, 3.24, 26.49], [3.84, 1.87, 26.4]], "relaxed_positions_A": [[1.92, 2.71, 6.89], [0.0, 4.0, 6.72], [0.0, 1.43, 6.71], [0.0, 5.43, 8.57], [1.92, 1.35, 8.67], [1.92, 4.08, 8.67], [1.92, 2.71, 10.59], [0.0, 4.07, 10.55], [0.0, 1.35, 10.55], [0.0, 0.0, 12.48], [1.92, 1.36, 12.48], [1.92, 4.07, 12.48], [1.92, 2.71, 14.4], [0.0, 4.07, 14.4], [0.0, 1.36, 14.4], [0.0, 0.0, 16.32], [1.92, 1.36, 16.32], [1.92, 4.07, 16.32], [1.92, 2.71, 18.24], [0.0, 4.07, 18.24], [0.0, 1.36, 18.24], [-0.0, 0.01, 20.15], [1.92, 1.36, 20.13], [1.92, 4.07, 20.19], [1.92, 2.7, 22.09], [3.84, 4.09, 22.17], [3.84, 1.41, 21.97], [0.0, 0.07, 23.95], [1.92, 1.19, 23.7], [1.92, 4.12, 24.47], [3.83, 0.27, 44.33], [1.92, 4.53, 45.01], [1.92, 3.42, 42.85], [-0.0, 1.97, 42.69], [0.0, 0.66, 40.65], [1.92, 4.65, 40.72], [1.92, 3.39, 38.63], [0.0, 1.97, 38.63], [-0.0, 0.68, 36.57], [1.92, 4.68, 36.57], [1.92, 3.39, 34.52], [0.0, 1.97, 34.52], [-0.0, 0.68, 32.46], [1.92, 4.68, 32.46], [1.92, 3.41, 30.38], [0.0, 1.97, 30.41], [-0.0, 0.71, 28.36], [1.92, 4.68, 28.31], [1.92, 3.23, 26.36], [3.84, 1.87, 26.25]], "largest_force_eV_per_A": 0.077}, "run_times": ["structure search with the learned potential PET-MAD and D3 (50 atoms): 150 s on 16 vCPUs (AMD EPYC).", "r²SCAN+rVV10 potentials and edges of a bulk crystal in our DFT code, 2 runs (2 to 3 atoms): 5 to 9 s each on 16 vCPUs (Intel Xeon).", "HSE06 band edges of a bulk crystal in our DFT code, 2 runs (2 to 3 atoms): 5 to 6 s each on 16 vCPUs (AMD EPYC, Intel Xeon).", "r²SCAN+rVV10 relaxation of a slab in our DFT code, 3 runs (20 to 50 atoms): 21 to 211 s each on 16 vCPUs (AMD EPYC, Intel Xeon).", "r²SCAN+rVV10 single point of a slab in our DFT code, 3 runs (20 to 50 atoms): 13 to 48 s each on 16 vCPUs (AMD EPYC, Intel Xeon)."]}